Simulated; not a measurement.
{"material": "Cmcm BaPd(010) on I-42d CuAlS₂(101)", "family": "metals on semiconductors and insulators", "design": {"substrate": "CuAlS2", "film": "BaPd", "fit": 1}, "method": "One abrupt interface between two stoichiometric slabs in vacuum, at 0 K, with the film strained to the substrate. Indices are on the axes of each space group's standard setting. Each crystal was relaxed beforehand in r²SCAN+rVV10 in VASP. The learned potential PET-MAD ranked its faces and endings, and with D3 chose the arrangement, and but for magnetic metals and some other magnets set the film's thinning and inner displacements and each slab's far face, which DFT holds as they are. r²SCAN+rVV10 in our DFT code (PAW, 480 eV, dipole correction) relaxed up to 6 Å on each side of the interface, and the same atoms of each slab alone, for up to three pairs of endings. The values are those of the pair with the highest work of separation less the cost of its two cuts, which is the potential's less what the bare slabs gain in DFT. Band edges are those of the unstrained bulk crystals in HSE06, plus any spin–orbit shift from r²SCAN in VASP, lined up by the atoms' potentials in each slab's middle, and followed to the interface along any field there.", "check_against_measurements": {"summary": "The barriers were compared with published measurements on 249 pairs, whatever face was measured and with a pair's two barriers related by its measured gap, and were 0.45 eV off for electrons and 0.53 for holes (root mean square), with the largest misses on wide gaps. Their differences between two substrates under one metal beat predicting none, though for electrons only narrowly without the gaps of over 5 eV, but those between two metals on one substrate didn't: they were 0.44 eV off against 0.38, though 70% of those measured at 0.2 eV or more had the right sign. The works were compared with those of 62 pairs, mostly from liquid drops on ceramics or glass and then raised by 28% (the median by which the solid metals' calculated surface energies exceed their liquids' measured surface tensions), and were 0.76 J/m² too high on average, most of all on nitrides, SiC and diamond, and their differences were worse than predicting none (1.04 against 0.54 J/m²). The dipole is unchecked. Where two metals' barriers were calculated to differ by 0.65 eV or more, the measured difference was typically a third of that, so a ranking of metals is the calculation's, and may not hold in real contacts. The 25 electron barriers that were calculated at 0.6 eV or less, with 1.5 eV or more for holes, were 0.5 eV too low on average. About a fifth of the library was added after this comparison: most of its magnets, ordered alloys and semimetals, every crystal of over 24 atoms, and those with Pr, Nd or a noble gas. Eleven electron barriers with those metals, seven of them Cr's, were then 0.77 eV off, or 0.43 without Cr on BN, which was 2.2 eV too low. Three more were stopped unfinished.", "properties": {"electron barrier": {"bar": "missed, with an error in a change of substrate of 0.63 eV, against a bar of 0.40 and 1.31 for predicting no change", "least_change_taken_as_resolved": "0.65 eV"}, "hole barrier": {"bar": "missed, with an error in a change of substrate of 0.80 eV, against a bar of 0.40 and 1.71 for predicting no change", "least_change_taken_as_resolved": "0.8 eV"}}, "failed": {"a barrier's change between two metals on one substrate": "an error of 0.44 eV, against a bar of 0.40 and 0.38 for predicting no change", "work of separation": "an error in a change of 1.04 J/m², against a bar of 0.45 and 0.54 for predicting no change"}}, "known_limit": "Against measurements of liquid metals on crystals with a gap, this method's works of separation did worse than predicting no change. They are those of ideal, clean faces, and can be many times the measured ones, above all on diamond, SiC and nitrides. Our DFT code often warns that a k-mesh, which is shifted off Γ, lacks the crystal's symmetry. For 107 bulk crystals with that warning, the HSE06 gaps were within 0.1 eV of VASP's. Its effect on the slabs is untested.", "warnings": ["Nothing tests how far the two crystals would react in time, or whether this interface could be grown. Other faces, endings or oxygen contents can give very different values."], "caution": "Some of these results are doubtful; see the notes after them.", "substrate": {"formula": "CuAlS2", "space_group": "I-42d", "lattice_lengths_A": [5.277, 5.277, 10.446], "face": "(101)", "cells_in_the_ending": 1, "outer_planes_before_relaxing": "Cu, S at 0.6 Å, Cu at 1.2 Å, S at 1.8 Å", "on_the_relaxed_bare_face": "each element's outermost atom lies at a depth of 0.0 Å for S, 0.5 Å for Cu and 1.9 Å for Al", "hse06_gap_eV": 3.14, "r2scan_rvv10_gap_without_spin_orbit_coupling_eV": 2.24, "spin_orbit_coupling_included": true, "bare_ionisation_energy_eV": 6.24, "bare_electron_affinity_eV": 3.11}, "film": {"formula": "BaPd", "space_group": "Cmcm", "lattice_lengths_A": [4.395, 11.812, 4.611], "face": "(010)", "cells_in_the_ending": 1, "outer_planes_before_relaxing": "Ba, Pd at 0.8 Å, Pd at 2.5 Å", "on_the_relaxed_bare_face": "each element's outermost atom lies at a depth of 0.0 Å for Ba and 0.9 Å for Pd", "note": "The lattice lengths are the unstrained crystal's, and the bare levels the strained film's.", "bare_work_function_eV": 2.14}, "fit": "3 cells of BaPd(010) on 2 of CuAlS₂(101), with [101] along [11-1], in 61.8 Å² and 88 atoms; the film is strained by +4.3% and −2.6% in the plane and −1.4% along its normal", "values": {"electron_barrier_eV": 0.66, "hole_barrier_eV": 2.48, "work_of_separation_J_per_m2": 1.09, "shortest_distance_across_A": 2.41, "interface_dipole_eV": -1.63}, "standard_errors": {}, "definitions": {"electron_barrier_eV": "The substrate's conduction edge less the Fermi level.", "hole_barrier_eV": "The Fermi level less the substrate's valence edge.", "work_of_separation_J_per_m2": "The energy to part the interface into two relaxed slabs, with the film still strained.", "shortest_distance_across_A": "The shortest distance between an atom of the substrate and one of the film.", "interface_dipole_eV": "How far joining raises the film's levels against the substrate's, from where a common vacuum level puts them."}, "search": ["the learned potential PET-MAD, with D3's dispersion, relaxed 32 placings of 2 pairs of endings, and has a work of separation of 1.24 J/m² for this one", "CuAlS₂ ends, before relaxing and in one cell of its face, in Cu, S at 0.6 Å, Cu at 1.2 Å, S at 1.8 Å", "BaPd ends, before relaxing and in one cell of its face, in Ba, Pd at 0.8 Å, Pd at 2.5 Å"], "other_endings": ["in the same DFT with CuAlS₂ ending in S, Al at 0.6 Å, S at 1.1 Å, Al at 1.7 Å, which ranks 0.15 J/m² behind: electron barrier 0.82 eV, hole barrier 2.32 eV, dipole −2.05 eV and work of separation 0.94 J/m², with a bare ionisation energy of 6.51 eV for CuAlS₂ and Pd–Al nearest across (its joined cell's furthest atom, of Al, moved 1.18 Å)"], "bonding": "shortest distance across 2.41 Å (Pd–Cu, the film's atom first); contacts within 1.17 times their covalent radii and 0.7 Å of both atoms' shortest: Pd–Cu 3.2 per nm² at 2.41–2.45 Å, Ba–S 9.7 per nm² at 3.19–3.48 Å, Ba–Cu 3.2 per nm² at 3.49–3.55 Å", "structure": {"cell_A": [[-2.639, 5.852, 0.0], [-7.916, -5.852, 0.0], [0.0, 0.0, 43.2]], "symbols": "S Al S Al S Cu S Cu S Al S Al S Cu S Cu S Al S Al S Cu S Cu S Al S Al S Cu S Cu S Al S Al S Cu S Cu S Al S Al S Cu S Cu S Al S Al S Cu S Cu S Al S Al S Cu S Cu Ba Pd Pd Ba Ba Pd Pd Ba Ba Pd Pd Ba Ba Pd Pd Ba Ba Pd Pd Ba Ba Pd Pd Ba", "substrate_atoms": 64, "positions_from_the_learned_potential_A": [[-3.95, 1.63, 7.35], [-3.05, 3.2, 8.51], [-6.61, -0.67, 8.28], [-7.9, -4.88, 8.99], [-9.14, -3.06, 9.69], [-7.76, -1.28, 10.15], [-3.99, 0.42, 10.81], [-2.68, 2.21, 11.36], [-6.58, -1.85, 12.03], [-2.64, 5.75, 12.58], [-1.28, 1.66, 13.17], [-7.92, -2.43, 13.76], [-9.24, -0.68, 14.32], [-2.64, 1.09, 14.94], [-6.63, -3.0, 15.52], [-2.64, 4.61, 16.11], [-1.32, 0.54, 16.73], [-7.92, -3.57, 17.29], [-9.2, -1.81, 17.88], [-7.92, -0.05, 18.47], [-3.96, 1.7, 19.03], [-2.64, 3.47, 19.65], [-6.59, -0.6, 20.24], [-7.94, -4.67, 20.84], [-1.34, 2.94, 21.45], [-7.92, -1.19, 21.95], [-3.76, 0.61, 22.63], [-2.44, 2.34, 23.33], [-6.66, -1.84, 23.75], [-5.63, 0.13, 23.64], [-1.39, 1.78, 25.25], [-7.21, -0.29, 25.63], [-6.59, -4.23, 7.35], [-5.69, -2.65, 8.51], [-1.33, -0.67, 8.28], [-5.27, 0.97, 8.99], [-6.5, 2.79, 9.69], [-2.48, -1.28, 10.15], [-9.26, 0.42, 10.81], [-5.32, -3.64, 11.36], [-3.95, 4.0, 12.03], [-5.28, -0.1, 12.58], [-6.56, 1.66, 13.17], [-5.28, 3.42, 13.76], [-3.96, -0.68, 14.32], [-7.92, 1.09, 14.94], [-3.99, 2.85, 15.52], [-5.28, -1.24, 16.11], [-6.6, 0.54, 16.73], [-5.28, 2.28, 17.29], [-3.92, -1.81, 17.88], [-2.64, -0.05, 18.47], [-6.6, -4.16, 19.03], [-5.28, -2.38, 19.65], [-1.3, -0.6, 20.22], [-5.22, 1.11, 20.92], [-6.51, 2.97, 21.35], [-2.54, -1.18, 21.99], [-9.16, 0.61, 22.55], [-5.2, -3.46, 23.04], [-3.89, 4.1, 23.8], [-0.35, 0.36, 23.88], [-6.62, 1.8, 24.8], [-5.33, 3.53, 25.48], [-5.67, 3.45, 35.85], [-4.36, 0.53, 34.86], [-2.15, -0.45, 33.44], [-5.23, -1.43, 32.59], [-2.12, -0.36, 30.16], [-5.18, -1.29, 29.35], [-2.98, -2.19, 27.93], [-6.24, -3.24, 26.79], [-7.43, -0.45, 35.85], [-6.12, -3.38, 34.86], [-6.55, 1.5, 33.44], [-9.63, 0.52, 32.59], [-6.49, 1.63, 30.07], [-9.64, 0.67, 29.38], [-7.47, -0.37, 28.06], [-2.48, 4.53, 26.82], [-1.27, 1.5, 35.85], [-2.6, 4.43, 34.86], [-8.31, -2.4, 33.44], [-3.47, 2.48, 32.59], [-8.27, -2.3, 30.18], [-3.43, 2.61, 29.31], [-1.24, 1.6, 27.96], [-4.15, 0.62, 26.77]], "relaxed_positions_A": [[-3.95, 1.63, 7.35], [-3.05, 3.2, 8.51], [-6.61, -0.67, 8.28], [-7.9, -4.88, 8.99], [-9.14, -3.06, 9.69], [-7.76, -1.28, 10.15], [-3.99, 0.42, 10.81], [-2.68, 2.21, 11.36], [-6.58, -1.85, 12.03], [-2.64, 5.75, 12.58], [-1.28, 1.66, 13.17], [-7.92, -2.43, 13.76], [-9.24, -0.68, 14.32], [-2.64, 1.09, 14.94], [-6.63, -3.0, 15.52], [-2.64, 4.61, 16.11], [-1.32, 0.54, 16.73], [-7.92, -3.57, 17.29], [-9.2, -1.81, 17.88], [-7.92, -0.05, 18.47], [-3.96, 1.7, 19.03], [-2.64, 3.47, 19.65], [-6.62, -0.62, 20.24], [-7.93, -4.7, 20.83], [-1.36, 2.91, 21.44], [-7.92, -1.24, 21.98], [-3.79, 0.58, 22.59], [-2.48, 2.32, 23.35], [-6.66, -1.88, 23.74], [-5.59, 0.06, 23.74], [-1.41, 1.78, 25.22], [-7.15, -0.19, 25.78], [-6.59, -4.23, 7.35], [-5.69, -2.65, 8.51], [-1.33, -0.67, 8.28], [-5.27, 0.97, 8.99], [-6.5, 2.79, 9.69], [-2.48, -1.28, 10.15], [-9.26, 0.42, 10.81], [-5.32, -3.64, 11.36], [-3.95, 4.0, 12.03], [-5.28, -0.1, 12.58], [-6.56, 1.66, 13.17], [-5.28, 3.42, 13.76], [-3.96, -0.68, 14.32], [-7.92, 1.09, 14.94], [-3.99, 2.85, 15.52], [-5.28, -1.24, 16.11], [-6.6, 0.54, 16.73], [-5.28, 2.28, 17.29], [-3.92, -1.81, 17.88], [-2.64, -0.05, 18.47], [-6.6, -4.16, 19.03], [-5.28, -2.38, 19.65], [-1.33, -0.62, 20.22], [-5.22, 1.1, 20.88], [-6.53, 2.94, 21.35], [-2.56, -1.22, 22.02], [-9.18, 0.56, 22.55], [-5.23, -3.51, 23.05], [-3.93, 4.06, 23.83], [-0.35, 0.31, 23.92], [-6.61, 1.79, 24.76], [-5.39, 3.55, 25.58], [-5.6, 3.62, 36.13], [-4.28, 0.69, 35.14], [-2.08, -0.28, 33.71], [-5.16, -1.26, 32.87], [-2.13, -0.33, 30.35], [-5.19, -1.29, 29.49], [-2.97, -2.17, 28.02], [-6.17, -3.22, 26.91], [-7.36, -0.28, 36.13], [-6.04, -3.21, 35.14], [-6.48, 1.67, 33.71], [-9.56, 0.69, 32.87], [-6.49, 1.65, 30.24], [-9.62, 0.64, 29.52], [-7.47, -0.38, 28.16], [-2.48, 4.53, 26.96], [-1.2, 1.67, 36.13], [-2.52, 4.59, 35.14], [-8.24, -2.23, 33.71], [-3.4, 2.64, 32.87], [-8.25, -2.32, 30.39], [-3.44, 2.62, 29.47], [-1.23, 1.63, 28.13], [-4.15, 0.68, 26.91]], "largest_force_eV_per_A": 0.066}, "notes_on_the_results": {"warnings": ["The joined cell has rearranged, moving an atom of Cu in CuAlS₂ by 2.3 Å, and another search could end elsewhere."]}, "run_times": ["structure search with the learned potential PET-MAD and D3 (88 atoms): 175 s on 16 vCPUs (AMD EPYC).", "r²SCAN+rVV10 potentials and edges of a bulk crystal in our DFT code (8 atoms): 6 s on 16 vCPUs (AMD EPYC).", "HSE06 band edges of a bulk crystal in our DFT code (8 atoms): 15 s on 16 vCPUs (AMD EPYC).", "r²SCAN+rVV10 relaxation of a slab in our DFT code, 4 runs (64 to 88 atoms): 41 to 321 s each on 16 vCPUs (AMD EPYC, Intel Xeon).", "r²SCAN+rVV10 single point of a slab in our DFT code, 4 runs (64 to 88 atoms): 115 to 396 s each on 16 vCPUs (Intel Xeon).", "r²SCAN+rVV10 relaxation of a slab in our DFT code (24 atoms): 128 s on 16 vCPUs (Intel Xeon).", "r²SCAN+rVV10 single point of a slab in our DFT code (24 atoms): 142 s on 16 vCPUs (Intel Xeon)."]}